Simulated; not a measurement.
{"series": "Reactions of PtH2(MeCp)(CH3) in the gas: exchange at Pt–CH3", "what_changes": "the other molecule", "about": "These values are gathered from the members' own records, and the series may have further members that aren't given here. A pair of members is compared in the methods that have both. The methods disagree on it if two put it in opposite orders, each by more than any stated margin, and it's otherwise too close to tell if one is within that margin. Signs are counted likewise. A percentage is null where the mean size is within the margin. Agreement between methods doesn't show that they're right.", "quantities": [{"quantity": "the reaction's enthalpy at 298 K, in kJ/mol", "methods_and_checks": ["Single points in def2-TZVPD in PySCF, on ωB97X-D3(BJ) structures (or in a few cases ωB97X-V's) that the learned potential OrbMol-v2 proposed, with harmonic thermal terms. Each is one reaction of free molecules in the gas, which was listed by rule, and the pair may react faster in another way. Against measurements on small molecules, ωB97M-V missed three of our five marks. Its reaction enthalpies are off by 7 kJ/mol on average (8%) in 27 cases with no transition metal, which passed, and by 20 (24%) in 14 with one, which missed. Its 16 rates of abstraction are off threefold on average, which passed. Its 12 other rates are off twentyfold, and their changes between like cases by 106%, which missed. The worst are its only two of transition metals: Ti(NMe2)4 with NH3 is ten million times too slow, for no known reason, and Fe(CO)4 with H2, which changes spin, 20,000 times too fast. Its 20 activation energies are off by 7 kJ/mol (42%), which missed. In that order CCSD(T), which lacks that Ti case, is off by 6%, 16%, elevenfold, eightfold and 21%. Four more cases have no calculated rate. Nearly all the rates are of silanes and germanes, and none is of Mo, W, Ru, Rh or Ir, nor of an exchange between centres, a silylation, an addition to an oxo or a transfer of O."], "members": [{"member": "PtH2(MeCp)(CH3) + AlH3 → PtH3(MeCp) + AlH2(CH3) (MeCp is methylcyclopentadienyl, C6H7)", "note": "Its own record has doubts.", "ωB97M-V": -69.6, "PW6B95-D3(BJ)": -65.8, "PBE0-D3(BJ)": -68.3, "r²SCAN-D4": -69.2}, {"member": "PtH2(MeCp)(CH3) + BH3 → PtH3(MeCp) + BH2CH3 (MeCp is methylcyclopentadienyl, C6H7)", "note": "Its own record has doubts.", "ωB97M-V": -81.3, "PW6B95-D3(BJ)": -78.6, "PBE0-D3(BJ)": -82.5, "r²SCAN-D4": -81.8}, {"member": "PtH2(MeCp)(CH3) + H2 → PtH3(MeCp) + CH4 (MeCp is methylcyclopentadienyl, C6H7)", "note": "Its own record has doubts.", "ωB97M-V": -82.5, "PW6B95-D3(BJ)": -80.1, "PBE0-D3(BJ)": -81.6, "r²SCAN-D4": -78.5}, {"member": "PtH2(MeCp)(CH3) + SiH4 → PtH3(MeCp) + SiH3CH3 (MeCp is methylcyclopentadienyl, C6H7)", "note": "Its own record has doubts.", "ωB97M-V": -65.8, "PW6B95-D3(BJ)": -61.5, "PBE0-D3(BJ)": -64.8, "r²SCAN-D4": -63.7}], "agreement": {"margin": 4.0, "all methods": {"on_each_member's_sign": {"agree": 4, "disagree": 0}, "on_each_pair's_order": {"agree": 4, "disagree": 0, "too_close_to_tell": 2}}, "PW6B95-D3(BJ) against ωB97M-V": {"on_each_member's_sign": {"agree": 4, "disagree": 0}, "on_each_pair's_order": {"agree": 4, "disagree": 0, "too_close_to_tell": 2}, "mean_difference": 3.3, "mean_absolute_difference_as_percent_of_the_mean_size": 4.4, "mean_absolute_difference_in_changes_between_members_as_percent_of_their_mean_size": 11.0}, "PBE0-D3(BJ) against ωB97M-V": {"on_each_member's_sign": {"agree": 4, "disagree": 0}, "on_each_pair's_order": {"agree": 4, "disagree": 0, "too_close_to_tell": 2}, "mean_difference": 0.5, "mean_absolute_difference_as_percent_of_the_mean_size": 1.5, "mean_absolute_difference_in_changes_between_members_as_percent_of_their_mean_size": 12.3}, "r²SCAN-D4 against ωB97M-V": {"on_each_member's_sign": {"agree": 4, "disagree": 0}, "on_each_pair's_order": {"agree": 4, "disagree": 0, "too_close_to_tell": 2}, "mean_difference": 1.5, "mean_absolute_difference_as_percent_of_the_mean_size": 2.3, "mean_absolute_difference_in_changes_between_members_as_percent_of_their_mean_size": 24.6}}}, {"quantity": "the enthalpy of the fastest path's highest saddle over the free reactants at 298 K, in kJ/mol", "methods_and_checks": ["Single points in def2-TZVPD in PySCF, on ωB97X-D3(BJ) structures (or in a few cases ωB97X-V's) that the learned potential OrbMol-v2 proposed, with harmonic thermal terms. Each is one reaction of free molecules in the gas, which was listed by rule, and the pair may react faster in another way. Against measurements on small molecules, ωB97M-V missed three of our five marks. Its reaction enthalpies are off by 7 kJ/mol on average (8%) in 27 cases with no transition metal, which passed, and by 20 (24%) in 14 with one, which missed. Its 16 rates of abstraction are off threefold on average, which passed. Its 12 other rates are off twentyfold, and their changes between like cases by 106%, which missed. The worst are its only two of transition metals: Ti(NMe2)4 with NH3 is ten million times too slow, for no known reason, and Fe(CO)4 with H2, which changes spin, 20,000 times too fast. Its 20 activation energies are off by 7 kJ/mol (42%), which missed. In that order CCSD(T), which lacks that Ti case, is off by 6%, 16%, elevenfold, eightfold and 21%. Four more cases have no calculated rate. Nearly all the rates are of silanes and germanes, and none is of Mo, W, Ru, Rh or Ir, nor of an exchange between centres, a silylation, an addition to an oxo or a transfer of O."], "members": [{"member": "PtH2(MeCp)(CH3) + AlH3 → PtH3(MeCp) + AlH2(CH3) (MeCp is methylcyclopentadienyl, C6H7)", "note": "Its own record has doubts.", "ωB97M-V": 25.8, "PBE0-D3(BJ)": 12.3, "r²SCAN-D4": 9.2}, {"member": "PtH2(MeCp)(CH3) + BH3 → PtH3(MeCp) + BH2CH3 (MeCp is methylcyclopentadienyl, C6H7)", "note": "Its own record has doubts.", "ωB97M-V": 65.8, "PBE0-D3(BJ)": 47.3, "r²SCAN-D4": 41.0}, {"member": "PtH2(MeCp)(CH3) + H2 → PtH3(MeCp) + CH4 (MeCp is methylcyclopentadienyl, C6H7)", "note": "Its own record has doubts.", "ωB97M-V": 191.0, "PW6B95-D3(BJ)": 190.8, "PBE0-D3(BJ)": 168.6, "r²SCAN-D4": 162.1}, {"member": "PtH2(MeCp)(CH3) + SiH4 → PtH3(MeCp) + SiH3CH3 (MeCp is methylcyclopentadienyl, C6H7)", "note": "Its own record has doubts.", "ωB97M-V": 196.8, "PW6B95-D3(BJ)": 191.4, "PBE0-D3(BJ)": 173.9, "r²SCAN-D4": 167.1}], "agreement": {"margin": 4.0, "all methods": {"on_each_member's_sign": {"agree": 4, "disagree": 0}, "on_each_pair's_order": {"agree": 5, "disagree": 0, "too_close_to_tell": 1}}, "PBE0-D3(BJ) against ωB97M-V": {"on_each_member's_sign": {"agree": 4, "disagree": 0}, "on_each_pair's_order": {"agree": 6, "disagree": 0}, "mean_difference": -19.3, "mean_absolute_difference_as_percent_of_the_mean_size": 16.1, "mean_absolute_difference_in_changes_between_members_as_percent_of_their_mean_size": 5.0}, "r²SCAN-D4 against ωB97M-V": {"on_each_member's_sign": {"agree": 4, "disagree": 0}, "on_each_pair's_order": {"agree": 6, "disagree": 0}, "mean_difference": -25.0, "mean_absolute_difference_as_percent_of_the_mean_size": 20.9, "mean_absolute_difference_in_changes_between_members_as_percent_of_their_mean_size": 6.8}, "PW6B95-D3(BJ) against ωB97M-V": {"on_each_member's_sign": {"agree": 2, "disagree": 0}, "on_each_pair's_order": {"agree": 0, "disagree": 0, "too_close_to_tell": 1}, "mean_difference": -2.8, "mean_absolute_difference_as_percent_of_the_mean_size": 1.4, "mean_absolute_difference_in_changes_between_members_as_percent_of_their_mean_size": 89.7}}}]}